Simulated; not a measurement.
{"formula": "Sc4In3Si", "space_group": "Pmm2", "property": "plasma frequency and Fermi velocity", "method": {"name": "r²SCAN", "program": "The DFT code and BoltzTraP2 26.3.1", "known_error": "In our tests on 28 metals, its plasma frequencies missed the measured ones by 13% in the median and were mostly too high, most of all in the magnets Fe and FeSn, at 1.7 and 2.6 times the measured."}, "notes": ["BoltzTraP2 interpolated the bands from 1320 irreducible k-points. The sums over the Fermi surface are at 300 K, without spin–orbit coupling. The plasma frequency is Drude's, unscreened. All electrons are taken to have one mean free path λ, which isn't calculated. Correlations that make electrons heavier are left out."], "values": {"plasma_frequency_eV": 3.1, "rms_fermi_velocity_1e5_m_per_s": 3.16, "resistivity_times_mean_free_path_1e-16_ohm_m2": 17.1, "lowest_plasma_frequency_eV": 2.43, "highest_plasma_frequency_eV": 4.0, "resistivity_times_mean_free_path_along_best_axis_1e-16_ohm_m2": 10.3, "resistivity_times_mean_free_path_along_worst_axis_1e-16_ohm_m2": 26.6}, "structure": {"cell": {"a": 4.033, "b": 4.241, "c": 10.619}, "sites": [["Sc", "1a", 0, 0, 0], ["Sc", "1b", 0, 0.5, 0.4968], ["Sc", "1c", 0.5, 0, 0.2562], ["Sc", "1d", 0.5, 0.5, 0.7825], ["In", "1a", 0, 0, 0.7257], ["In", "1b", 0, 0.5, 0.2159], ["In", "1c", 0.5, 0, 0.5381], ["Si", "1d", 0.5, 0.5, 0.0458]], "relaxed_in": "r²SCAN", "starting_structure": "a guess, made by putting other elements into a known structure and scaling its cell"}, "ground_state": {"method": "r²SCAN", "program": "dft", "energy_above_hull_meV_per_atom": 138, "magnetic_order": "none"}, "notes_on_the_results": {"notes": ["The plasma frequency is 4.00 eV along a, 2.63 along b and 2.43 along c, with a root mean square of 3.10. On their own k-mesh, these sums have 0.84 states per eV and atom at the Fermi level.", "The resistivity times λ is 10.3 × 10⁻¹⁶ Ω m² along a, 24.3 along b and 26.6 along c, with a harmonic mean of 17.1."]}, "run_times": {"this_property": ["r²SCAN single point with band energies (8 atoms, 240 k-points, bands at 82 k-points): 23 s on 4 vCPUs (AMD EPYC).", "r²SCAN single point with band energies, 6 runs (8 atoms, 240 k-points): from 12 s (bands at 210 k-points) to 30 s (bands at 1,320 k-points) on 16 vCPUs (AMD EPYC), summing to 1.8 min.", "BoltzTraP2, band interpolation and Boltzmann transport, 4 runs (8 atoms, 8 bands): from 3 s (82 irreducible k-points) to 15 s (1,320 irreducible k-points) on 4 vCPUs (AMD EPYC), summing to 27 s.", "Together these used 32 vCPU-minutes."]}}